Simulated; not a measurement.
{"material": "amorphous Si₅₄La₄₆ oxynitride with 40% N", "family": "silicate, aluminate and oxynitride glasses", "design": {"Al": 0, "Mg": 0, "Sr": 0, "La": 46, "Y": 0, "Sc": 0, "Ta": 0, "Ti": 0, "nitrogen": 40}, "nominal_atomic_percent": {"Si": 21.82, "La": 18.59, "O": 35.76, "N": 23.84}, "method": "One small cell of this glass, which a learned potential quenched from the melt. r²SCAN in the DFT code relaxed the atoms without spin, in a cell whose volume the potential had set, and HSE06 was run on the result. A gap lies between a cell's highest filled and lowest empty levels at Γ, so tail and defect states count. The formation energy is from the elements' crystals and O₂ and N₂ molecules, with no correction. The quench is many orders of magnitude faster than any real melt's, and the glass has no hydrogen or pores, so a deposited film may be denser or lighter. This composition may crystallise, unmix or lose nitrogen when it is really melted.", "check_against_measurements": "None of these values has been checked against measurements.", "atoms_in_the_cell": {"La": 14, "N": 18, "O": 28, "Si": 17}, "shows_crystalline_order": false, "formation_energy_ev_per_atom": -2.493, "r2scan_gap_ev": 2.86, "hse06_gap_ev": 3.775, "relaxation": {"converged": true, "steps": 8, "energy_change_ev": -0.174, "largest_force_left_ev_per_angstrom": 0.043}, "structure_from_the_learned_potential": {"cubic_cell_side_angstrom": 10.327, "positions_angstrom": {"La": [[1.326, 0.121, 8.638], [5.457, 5.491, 8.708], [9.945, 8.062, 5.197], [4.938, 1.305, 10.019], [7.057, 8.137, 2.121], [5.958, 3.067, 5.893], [0.748, 0.397, 2.028], [1.398, 6.587, 8.138], [8.331, 8.403, 8.516], [0.772, 2.56, 5.435], [3.343, 9.569, 4.768], [8.926, 4.814, 3.166], [3.091, 5.406, 5.243], [6.168, 7.44, 5.623]], "N": [[10.209, 4.504, 7.976], [8.695, 2.147, 1.686], [3.015, 3.176, 5.867], [1.457, 4.108, 0.147], [3.86, 8.307, 6.538], [3.62, 7.196, 9.286], [8.966, 4.491, 0.328], [2.646, 2.216, 8.702], [7.14, 2.559, 9.613], [3.474, 3.79, 2.48], [1.565, 8.675, 0.553], [3.735, 9.687, 9.238], [2.26, 6.274, 2.032], [4.758, 1.578, 3.848], [9.839, 6.751, 1.824], [8.332, 0.109, 9.888], [6.496, 0.332, 1.87], [4.387, 3.841, 10.232]], "O": [[9.9, 2.188, 9.238], [5.947, 7.942, 8.125], [4.194, 7.149, 3.845], [5.233, 5.335, 6.18], [7.764, 6.873, 3.898], [9.146, 4.156, 5.446], [4.874, 1.715, 7.32], [2.34, 0.722, 6.566], [2.023, 1.492, 3.676], [6.483, 3.85, 1.661], [3.222, 1.238, 1.471], [7.396, 4.364, 7.408], [0.836, 4.091, 3.013], [8.169, 1.298, 7.284], [7.208, 1.118, 4.737], [4.107, 8.298, 1.476], [1.212, 6.545, 5.782], [8.959, 9.746, 2.101], [7.543, 6.86, 0.184], [3.077, 4.852, 8.212], [9.848, 6.867, 9.461], [5.737, 9.354, 4.056], [8.673, 6.538, 6.725], [5.004, 5.893, 1.692], [1.164, 8.591, 3.19], [9.786, 0.536, 5.225], [0.194, 8.822, 7.466], [7.913, 9.237, 6.148]], "Si": [[9.069, 6.234, 0.387], [8.284, 0.462, 5.833], [8.088, 0.595, 1.288], [4.295, 8.382, 8.167], [3.839, 6.888, 2.296], [3.264, 2.034, 7.098], [8.331, 1.552, 8.968], [4.856, 4.261, 1.459], [1.032, 7.569, 1.836], [8.878, 4.893, 6.952], [3.212, 8.462, 0.044], [7.775, 3.22, 0.712], [6.056, 0.561, 3.51], [10.223, 3.841, 9.54], [1.916, 4.54, 1.865], [3.427, 2.04, 2.903], [2.853, 3.748, 9.409]]}}, "structure_relaxed_by_dft": {"cubic_cell_side_angstrom": 10.327, "positions_angstrom": {"La": [[1.344, 0.111, 8.58], [5.437, 5.484, 8.692], [9.941, 8.021, 5.179], [4.921, 1.299, 9.988], [7.083, 8.173, 2.131], [5.867, 3.088, 5.854], [0.773, 0.425, 1.962], [1.38, 6.592, 8.146], [8.331, 8.436, 8.5], [0.821, 2.673, 5.389], [3.336, 9.561, 4.773], [8.949, 4.825, 3.166], [3.114, 5.502, 5.296], [6.205, 7.462, 5.626]], "N": [[10.178, 4.487, 7.967], [8.699, 2.185, 1.745], [3.093, 3.21, 5.879], [1.452, 4.112, 0.116], [3.779, 8.201, 6.533], [3.637, 7.173, 9.294], [8.933, 4.506, 0.309], [2.623, 2.219, 8.666], [7.131, 2.51, 9.665], [3.475, 3.779, 2.447], [1.562, 8.667, 0.52], [3.718, 9.673, 9.194], [2.283, 6.277, 1.986], [4.746, 1.581, 3.851], [9.852, 6.758, 1.801], [8.373, 0.081, 10.027], [6.511, 0.331, 1.945], [4.367, 3.811, 10.191]], "O": [[9.897, 2.179, 9.291], [5.933, 7.984, 8.102], [4.244, 7.112, 3.798], [5.242, 5.386, 6.19], [7.787, 6.855, 3.888], [9.128, 4.206, 5.429], [4.884, 1.702, 7.345], [2.388, 0.721, 6.527], [2.023, 1.519, 3.625], [6.448, 3.818, 1.655], [3.244, 1.224, 1.454], [7.361, 4.304, 7.391], [0.846, 4.126, 2.982], [8.18, 1.147, 7.412], [7.199, 1.135, 4.807], [4.113, 8.302, 1.454], [1.101, 6.46, 5.757], [8.989, 9.791, 2.245], [7.533, 6.883, 0.205], [3.071, 4.842, 8.169], [9.822, 6.887, 9.439], [5.723, 9.377, 4.138], [8.592, 6.53, 6.763], [5.007, 5.876, 1.62], [1.207, 8.585, 3.177], [9.806, 0.667, 5.329], [0.224, 8.778, 7.446], [7.962, 9.228, 6.082]], "Si": [[9.054, 6.254, 0.366], [8.304, 0.477, 5.881], [8.103, 0.615, 1.403], [4.277, 8.343, 8.15], [3.872, 6.88, 2.251], [3.282, 2.034, 7.087], [8.336, 1.502, 9.059], [4.84, 4.246, 1.413], [1.048, 7.571, 1.818], [8.825, 4.883, 6.959], [3.209, 8.456, 0.023], [7.773, 3.212, 0.728], [6.062, 0.57, 3.574], [10.205, 3.84, 9.539], [1.929, 4.551, 1.83], [3.435, 2.035, 2.874], [2.839, 3.746, 9.367]]}}, "run_times": ["a learned potential's quench at 7 K/ps in LAMMPS, 4 melts to a run, 4 runs (401 atoms): 3,680 to 4,101 s each on 4 vCPUs (AMD EPYC).", "a learned potential's quench of 6 small cells in LAMMPS (79 atoms): 291 s on 4 vCPUs (AMD EPYC).", "r²SCAN relaxation, 6 runs (77 to 79 atoms): 33 to 57 s each on 16 vCPUs (AMD EPYC, Intel Xeon).", "r²SCAN single point, 6 runs (77 to 79 atoms): 7 to 13 s each on 16 vCPUs (AMD EPYC).", "HSE06 single point, 6 runs (77 to 79 atoms): 20 to 41 s each on 16 vCPUs (AMD EPYC)."]}